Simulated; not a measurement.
{"material": "amorphous Si₆₅La₃₅ oxynitride with 8% N", "family": "silicate, aluminate and oxynitride glasses", "design": {"Al": 0, "Mg": 0, "Sr": 0, "La": 35, "Y": 0, "Sc": 0, "Ta": 0, "Ti": 0, "nitrogen": 8}, "nominal_atomic_percent": {"Si": 23.59, "La": 12.71, "O": 58.6, "N": 5.1}, "method": "One small cell of this glass, which a learned potential quenched from the melt. r²SCAN in the DFT code relaxed the atoms without spin, in a cell whose volume the potential had set, and HSE06 was run on the result. A gap lies between a cell's highest filled and lowest empty levels at Γ, so tail and defect states count. The formation energy is from the elements' crystals and O₂ and N₂ molecules, with no correction. The quench is many orders of magnitude faster than any real melt's, and the glass has no hydrogen or pores, so a deposited film may be denser or lighter. This composition may crystallise, unmix or lose nitrogen when it is really melted.", "check_against_measurements": "None of these values has been checked against measurements.", "atoms_in_the_cell": {"La": 10, "N": 4, "O": 47, "Si": 19}, "shows_crystalline_order": false, "formation_energy_ev_per_atom": -3.03, "r2scan_gap_ev": 4.165, "hse06_gap_ev": 5.237, "relaxation": {"converged": true, "steps": 7, "energy_change_ev": -0.151, "largest_force_left_ev_per_angstrom": 0.049}, "structure_from_the_learned_potential": {"cubic_cell_side_angstrom": 10.521, "positions_angstrom": {"La": [[9.038, 2.867, 3.974], [9.289, 0.541, 9.215], [6.115, 9.49, 0.266], [6.841, 3.112, 7.273], [6.778, 7.909, 7.59], [3.571, 5.818, 3.092], [5.542, 10.382, 3.917], [10.446, 6.654, 5.551], [3.718, 5.409, 6.883], [1.994, 0.035, 7.103]], "N": [[0.164, 3.305, 0.25], [8.238, 0.415, 4.053], [1.949, 7.243, 9.254], [3.065, 8.119, 3.089]], "O": [[0.429, 9.425, 8.475], [0.251, 9.937, 3.247], [1.977, 5.18, 4.782], [6.331, 2.642, 2.994], [3.666, 9.845, 5.242], [1.559, 4.592, 8.959], [3.875, 8.166, 0.346], [6.769, 6.356, 3.799], [6.636, 8.644, 2.473], [9.547, 9.634, 5.692], [10.376, 4.05, 5.721], [2.21, 3.718, 2.223], [2.494, 3.364, 6.553], [10.208, 4.393, 2.728], [1.367, 2.447, 4.36], [9.958, 0.241, 0.855], [0.936, 1.788, 8.579], [8.023, 3.33, 1.208], [1.746, 9.41, 1.093], [8.258, 6.703, 1.628], [7.625, 4.179, 5.163], [9.867, 7.687, 10.218], [3.628, 5.262, 10.386], [1.63, 8.337, 5.611], [7.225, 7.316, 9.847], [6.646, 1.104, 0.816], [6.023, 5.567, 6.554], [3.87, 2.065, 3.468], [5.659, 2.021, 5.416], [4.755, 4.391, 4.429], [8.426, 2.844, 9.155], [1.664, 1.219, 2.081], [6.81, 9.702, 5.974], [8.143, 6.723, 5.932], [4.322, 10.181, 1.848], [2.909, 2.757, 10.113], [8.872, 5.246, 10.096], [5.3, 3.455, 0.717], [8.365, 1.346, 6.72], [10.221, 6.982, 7.72], [7.351, 9.857, 8.865], [8.937, 8.112, 3.656], [4.537, 7.363, 8.378], [3.975, 7.1, 5.259], [4.92, 3.742, 8.58], [3.309, 9.662, 8.683], [1.328, 5.685, 0.948]], "Si": [[7.619, 7.452, 2.889], [5.163, 2.88, 4.164], [1.377, 3.009, 9.513], [3.05, 8.382, 4.795], [9.388, 9.673, 4.007], [2.323, 2.293, 3.039], [3.416, 8.16, 9.24], [7.069, 5.694, 5.299], [9.0, 3.675, 10.419], [1.419, 3.757, 5.437], [3.218, 9.009, 1.673], [0.752, 4.264, 1.566], [0.334, 7.853, 8.896], [4.226, 3.744, 10.031], [0.705, 10.457, 1.754], [2.088, 5.739, 10.016], [6.55, 2.597, 1.345], [8.138, 0.081, 5.769], [8.553, 6.76, 0.024]]}}, "structure_relaxed_by_dft": {"cubic_cell_side_angstrom": 10.521, "positions_angstrom": {"La": [[9.078, 2.902, 3.93], [9.284, 0.515, 9.215], [6.087, 9.48, 0.258], [6.882, 3.108, 7.277], [6.798, 7.91, 7.614], [3.596, 5.876, 3.06], [5.59, 10.387, 3.909], [10.453, 6.717, 5.51], [3.732, 5.4, 6.83], [2.055, 10.501, 7.12]], "N": [[0.153, 3.281, 0.256], [8.254, 0.437, 4.075], [1.958, 7.225, 9.236], [2.995, 8.132, 3.111]], "O": [[0.437, 9.403, 8.454], [0.261, 9.929, 3.267], [1.97, 5.243, 4.807], [6.259, 2.681, 2.977], [3.721, 9.837, 5.251], [1.515, 4.559, 8.925], [3.86, 8.138, 0.4], [6.826, 6.347, 3.807], [6.619, 8.619, 2.475], [9.556, 9.616, 5.703], [10.353, 4.103, 5.692], [2.214, 3.735, 2.206], [2.47, 3.386, 6.527], [10.217, 4.461, 2.697], [1.303, 2.522, 4.332], [9.928, 0.258, 0.896], [0.896, 1.779, 8.543], [8.001, 3.334, 1.232], [1.731, 9.44, 1.081], [8.333, 6.708, 1.653], [7.633, 4.166, 5.149], [9.862, 7.682, 10.174], [3.62, 5.231, 10.296], [1.715, 8.338, 5.712], [7.223, 7.326, 9.902], [6.65, 1.088, 0.864], [6.052, 5.535, 6.553], [3.818, 2.076, 3.521], [5.656, 2.032, 5.407], [4.717, 4.41, 4.446], [8.393, 2.825, 9.199], [1.629, 1.231, 2.114], [6.825, 9.692, 5.981], [8.154, 6.726, 5.957], [4.29, 10.181, 1.874], [2.892, 2.731, 10.061], [8.873, 5.237, 10.107], [5.297, 3.421, 0.647], [8.375, 1.321, 6.769], [10.273, 6.937, 7.691], [7.35, 9.842, 8.895], [8.926, 8.138, 3.677], [4.566, 7.36, 8.418], [4.029, 7.102, 5.199], [4.914, 3.687, 8.526], [3.344, 9.645, 8.742], [1.323, 5.678, 0.898]], "Si": [[7.641, 7.459, 2.894], [5.118, 2.902, 4.173], [1.351, 2.982, 9.485], [3.083, 8.39, 4.811], [9.39, 9.688, 4.024], [2.291, 2.321, 3.046], [3.431, 8.128, 9.277], [7.109, 5.688, 5.31], [8.983, 3.664, 10.44], [1.394, 3.81, 5.428], [3.184, 9.022, 1.694], [0.757, 4.272, 1.546], [0.344, 7.836, 8.867], [4.216, 3.707, 9.974], [0.682, 10.463, 1.766], [2.07, 5.702, 9.962], [6.526, 2.588, 1.346], [8.151, 0.077, 5.783], [8.563, 6.761, 0.042]]}}, "run_times": ["a learned potential's quench at 7 K/ps in LAMMPS, 4 melts to a run, 4 runs (397 to 402 atoms): 3,584 to 6,104 s each on 4 vCPUs (AMD EPYC).", "a learned potential's quench of 6 small cells in LAMMPS (80 atoms): 297 s on 4 vCPUs (AMD EPYC).", "r²SCAN relaxation, 6 runs (77 to 80 atoms): 42 to 99 s each on 16 vCPUs (Intel Xeon).", "r²SCAN single point, 6 runs (77 to 80 atoms): 8 to 20 s each on 16 vCPUs (Intel Xeon).", "HSE06 single point, 6 runs (77 to 80 atoms): 18 to 46 s each on 16 vCPUs (Intel Xeon)."]}